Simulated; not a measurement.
{"material": "amorphous Ge₁₈Si₇Se₇₅", "family": "chalcogenide glasses", "design": {"Ge": 18, "As": 0, "Sb": 0, "Si": 7, "Ga": 0, "chalcogens": {"Se": 100}}, "nominal_atomic_percent": {"Ge": 18, "Si": 7, "Se": 75.0}, "method": "One small cell of this glass, which a learned potential quenched from the melt. r²SCAN-D3 in the DFT code relaxed the atoms without spin, in a cell whose volume the potential had set, and HSE06 was run on the result. A gap lies between a cell's highest filled and lowest empty levels at Γ. The gap without tail states leaves about four orbitals per hundred atoms out of each band. The formation energy is from the elements' crystals, with no correction. The quench is many orders of magnitude faster than any real melt's, and the glass has no hydrogen or pores, so a deposited film may be denser or lighter. This composition may crystallise or unmix when it is really melted. In tests r²SCAN-D3 lowered the potential's resting cells by 20 to 75 meV/atom, so the potential's structures are approximate.", "check_against_measurements": "None of these values has been checked against measurements.", "atoms_in_the_cell": {"Ge": 14, "Se": 60, "Si": 6}, "shows_crystalline_order": false, "formation_energy_ev_per_atom": -0.191, "r2scan_gap_ev": 1.543, "r2scan_gap_without_tail_states_ev": 1.94, "hse06_gap_ev": 2.141, "hse06_gap_without_tail_states_ev": 2.568, "relaxation": {"converged": true, "steps": 28, "energy_change_ev": -2.271, "largest_force_left_ev_per_angstrom": 0.05}, "structure_from_the_learned_potential": {"cubic_cell_side_angstrom": 13.837, "positions_angstrom": {"Ge": [[10.704, 6.965, 7.076], [4.483, 5.15, 10.378], [7.08, 6.063, 8.815], [3.172, 3.275, 13.451], [7.642, 13.757, 6.843], [9.011, 10.775, 1.406], [11.338, 12.713, 7.425], [12.379, 6.033, 3.774], [13.357, 0.459, 9.111], [8.488, 1.777, 9.977], [0.628, 8.318, 1.72], [2.878, 6.946, 13.136], [1.345, 13.416, 1.364], [4.567, 12.335, 5.73]], "Se": [[6.269, 13.124, 11.593], [9.831, 7.166, 11.021], [13.237, 1.963, 10.947], [6.872, 11.781, 1.557], [13.336, 13.236, 4.432], [0.746, 6.941, 3.672], [9.745, 3.625, 10.842], [6.715, 5.442, 11.111], [12.503, 9.675, 2.117], [0.566, 6.913, 13.645], [11.597, 5.481, 1.587], [1.18, 12.021, 3.302], [9.016, 5.316, 7.592], [3.272, 3.21, 11.055], [9.045, 12.049, 7.69], [3.058, 10.041, 8.167], [3.929, 8.991, 13.778], [5.448, 13.329, 7.677], [5.861, 3.717, 4.975], [8.898, 10.571, 11.038], [0.111, 12.477, 13.387], [11.452, 2.103, 0.014], [12.548, 3.913, 4.847], [8.02, 5.492, 2.631], [10.476, 12.276, 0.332], [6.99, 8.45, 8.65], [4.102, 5.28, 0.473], [7.813, 0.15, 4.461], [8.298, 2.072, 7.621], [9.278, 2.56, 0.87], [6.275, 1.526, 10.853], [6.566, 3.636, 2.715], [3.535, 3.719, 4.698], [2.539, 13.711, 10.881], [0.788, 1.753, 2.156], [0.954, 9.201, 8.804], [0.356, 7.85, 6.972], [3.069, 7.018, 10.759], [4.316, 12.159, 10.695], [11.942, 1.176, 7.337], [9.478, 10.659, 3.718], [4.113, 0.218, 4.148], [10.78, 7.496, 4.75], [2.562, 9.759, 1.706], [5.046, 5.09, 8.045], [10.532, 9.192, 7.948], [9.868, 0.095, 10.922], [4.5, 1.704, 0.85], [12.554, 12.096, 9.397], [12.289, 9.581, 12.268], [3.551, 13.44, 0.41], [9.11, 8.593, 0.478], [2.925, 1.635, 5.597], [10.328, 3.21, 4.433], [2.506, 11.169, 6.178], [0.855, 2.868, 0.079], [12.367, 11.466, 5.654], [6.056, 10.612, 5.039], [12.811, 6.206, 7.937], [1.874, 0.359, 8.656]], "Si": [[12.351, 10.976, 0.245], [9.897, 4.193, 2.381], [7.513, 11.821, 3.764], [11.044, 1.922, 11.591], [9.03, 8.789, 9.621], [10.057, 9.059, 12.29]]}}, "structure_relaxed_by_dft": {"cubic_cell_side_angstrom": 13.837, "positions_angstrom": {"Ge": [[10.662, 6.852, 7.194], [4.632, 5.175, 10.674], [7.018, 6.074, 8.946], [3.219, 3.328, 13.736], [7.618, 13.793, 6.545], [9.091, 10.799, 1.54], [11.328, 12.949, 6.881], [12.36, 5.891, 3.768], [13.403, 0.374, 8.856], [8.501, 1.692, 9.64], [0.793, 8.104, 1.91], [3.229, 7.072, 13.456], [1.378, 13.311, 1.463], [4.26, 12.431, 5.91]], "Se": [[5.964, 13.439, 11.577], [9.85, 7.113, 11.2], [13.216, 1.374, 11.008], [7.087, 12.056, 1.267], [0.116, 13.565, 4.748], [0.799, 6.548, 3.701], [10.003, 3.411, 10.335], [6.963, 5.115, 11.151], [12.733, 9.484, 2.318], [0.867, 7.156, 13.597], [11.628, 5.759, 1.502], [1.342, 11.999, 3.464], [8.771, 5.354, 7.489], [3.237, 3.372, 11.334], [9.112, 12.096, 7.233], [2.924, 9.465, 8.228], [4.043, 9.134, 0.453], [5.65, 13.135, 7.679], [6.184, 4.357, 4.986], [8.914, 10.522, 11.118], [0.433, 12.014, 13.498], [11.149, 1.866, 13.624], [12.317, 3.661, 4.493], [7.849, 5.583, 1.96], [10.832, 12.187, 0.746], [6.918, 8.424, 8.973], [4.252, 5.286, 0.802], [7.446, 0.268, 4.202], [8.31, 2.068, 7.288], [9.238, 3.238, 0.139], [6.349, 1.748, 10.732], [6.94, 3.607, 2.899], [3.868, 4.077, 4.786], [2.319, 13.621, 10.803], [0.576, 1.647, 2.092], [0.851, 8.704, 8.752], [0.472, 6.769, 7.262], [3.667, 7.279, 11.157], [4.183, 12.285, 10.483], [11.934, 1.387, 7.303], [8.95, 10.544, 3.887], [3.188, 0.452, 4.789], [10.878, 7.396, 4.885], [2.898, 9.093, 2.494], [4.846, 5.329, 8.29], [10.549, 9.048, 8.089], [9.787, 13.746, 10.505], [4.452, 1.664, 1.099], [12.755, 11.95, 8.52], [12.291, 9.409, 12.405], [3.479, 13.52, 0.32], [9.059, 8.637, 0.587], [3.434, 2.325, 6.24], [10.014, 3.366, 3.994], [2.33, 11.307, 6.74], [0.896, 2.833, 0.082], [11.756, 12.597, 4.588], [5.37, 10.885, 4.477], [12.523, 5.687, 8.215], [1.905, 0.828, 8.683]], "Si": [[12.551, 10.724, 0.418], [9.846, 4.458, 1.956], [7.158, 11.942, 3.556], [10.997, 1.641, 11.357], [9.031, 8.708, 9.764], [10.047, 9.03, 12.421]]}}, "run_times": ["a learned potential's quench at 0.5 K/ps in LAMMPS, 4 melts to a run, 4 runs (400 atoms): 3,760 to 5,550 s each on 4 vCPUs (AMD EPYC, Intel Xeon).", "a learned potential's quench of 6 small cells in LAMMPS (80 atoms): 208 s on 4 vCPUs (AMD EPYC).", "r²SCAN-D3 relaxation, 6 runs (80 atoms): 110 to 383 s each on 16 vCPUs (AMD EPYC, Intel Xeon).", "r²SCAN-D3 single point, 6 runs (80 atoms): 10 to 39 s each on 16 vCPUs (AMD EPYC, Intel Xeon).", "HSE06 single point, 6 runs (80 atoms): 34 to 50 s each on 16 vCPUs (AMD EPYC, Intel Xeon)."]}